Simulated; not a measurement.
{"film": "amorphous In–Ge oxide (In:Ge = 5:1)", "defect": "an oxygen vacancy", "series": "Oxygen vacancies in amorphous In–Ge oxide (In:Ge = 5:1), from site to site", "method": "Plane-wave PAW DFT in our DFT code, at the one k-point (¼, ¼, ¼) and at the film's own fixed lattice. r²SCAN found the structures, with the middle of a smooth cutoff at 330 eV in the searches and then at 540 eV. HSE06, DD-PBE0 and HISS are single points at those structures, at 510 eV. DD-PBE0 has 1/ε∞ = 0.26 of exact exchange, by the film's calculated ε∞, and HISS is a double range-separated hybrid. An even number of electrons was relaxed without spin, and then tested for a lower magnetic state in r²SCAN, but in the hybrids only at saddles with a narrow gap. \"HSE06, relaxed\" is no single point, but has each structure converged again in HSE06. At each charge DFT relaxed starting structures about the site, and for a full shell that stayed there a learned potential proposed more. The lowest form at the site was taken, which needn't be the lowest in the cell. Where hops were searched, it then settled, step by step, into any lower minimum that it reaches with its electrons kept, either over less than 0.2 eV or, if that minimum is no hop away, by a way no higher than its lowest hop. Values are for the settled form unless they say otherwise. A vacancy lies at that O site of the perfect film which is left over when all O are matched to those by the least movement, so it can move while trapped electrons stay on some of the same metals. An ionised one often settles at another site, and its main level then includes that move. Annealing, which wasn't done, would let an ionised one find lower sites and the glass close up further about it, and so raise its levels. Where no other start held two electrons, some moved metals or an O by 1 to 3 Å to make room for them, and how fast such a form arises is unknown. A hop moves an O or H by over 1.5 Å to another site, or changes what an H is bonded to. It keeps any trapped electrons at every minimum and saddle on its way, and in r²SCAN has a barrier back of at least 0.15 eV. Its barrier is r²SCAN's highest saddle over the start, with no zero-point energy or correction for images. Where it has several, those within 0.1 eV of that one were tested too, and some lower ones, as where its prefactor is large. Its rate adds the waiting time over any of them that lengthens the wait by a quarter or more in some method. An untested one may still be the slowest. A rate is along that one way, and counts no time in any minimum but the start. A hop's end may fall further. A single hop may be undone, so these aren't the activation energies of diffusion. Climbing-image nudged elastic bands (NEBs) ran towards the likeliest neighbouring minima. A saddle was sought at each hump, and any that converged was relaxed down both sides, until saddles, or NEBs with no hump, joined the two ends, or a few rounds had run. The lowest hops found are given, with each sort of end in turn. Rates are from harmonic transition-state theory with quantum modes and no thermal expansion, times Skodje and Truhlar's tunnelling factor for a parabolic barrier. A prefactor is one saddle's rate divided by exp(−barrier/kT), so it includes the zero-point energy, which the barrier leaves out. Every method's rate has r²SCAN's prefactor, in which any other mode within 15 cm⁻¹ of zero counts as 15. The modes are the whole cell's, at the lower cutoff. Structures and charges are r²SCAN's. A metal counts as bonded to O and to H within 2.65 and 2.45 Å for In and 2.35 and 2.1 Å for Ge. A bond to O is broken or made if it passes that by 0.15 Å on both sides. Coordinates are in Å from the O, the vacant site, the H or the middle of two H.", "film's_making": "The film is modelled by 6 cubic and periodic cells of 155 atoms, with no surface and no hydrogen of their own. They're fully oxidised (In at +3, Ge at +4), so no cation dopes them, and they have no carriers. A learned potential cooled each from a melt, at 30 K/ps from 1,900 to 700 K, at no pressure. Its cations began mixed at random, and cells so small can't show whether they would separate. 1 more of this film's cells was dropped for beginning to crystallise. r²SCAN relaxed the cells to zero pressure, though a cube keeps a shear stress, mostly of 1 to 2 GPa, and aged them: it put a vacancy (neutral, and +2) or a proton at each O, or a hydride beside each metal atom, relaxed, undid that and relaxed again, and kept forms that were over 0.04 eV lower with no O–O or metal–metal bond. A wider search can still find lower ones. A sputtered or ALD film isn't made so, and its structure may differ.", "known_errors": "A random sample of defects was repeated, across some tens of amorphous oxides of In or Sn with various other cations. At the same structures, 55 r²SCAN barriers differed in VASP by 0.04 eV (root mean square; 5% of their mean). Against the RPA at the same structures, 227 barriers differed by 14% of their mean in r²SCAN, 8% in HSE06, 7% in DD-PBE0 and 18% in HISS (root mean squares). On average r²SCAN's were 7% lower, and HISS's 7% higher. The following tests are of the same methods in amorphous In–Ga–Zn oxides, and not in this film. At 34 sites r²SCAN's search was repeated with twice the effort and another seed. Of their 50 lowest barriers, 37 stayed within 0.05 eV. The rest moved by a median of 24%, and three several-fold, mostly as the defect began in another form. At the full cutoff and with opposite finite differences, 12 hops' r²SCAN prefactors moved by 0.08 of a decade (root mean square; 20%), but the harmonic approximation itself wasn't tested. Converged again in cells eight times as large, in r²SCAN at the lower cutoff, 61 barriers moved by 0.10 eV (root mean square; 12% of their mean), and most where the defect rearranges the film widely. Nine more had saddles whose filled level lay over r²SCAN's conduction edge or within 0.3 eV of it, and at least four of those ionised. Even with their electrons kept at the defect, the nine fell by 25% on average (17% in HSE06 at those structures), and two by over 75%. ", "lab_check": "Nothing that this method gives for defects in this film has been checked against measurements. Against six measured amorphous oxides with Sn or Mg, HSE06's gaps were on average 31% too narrow, and HISS's and DD-PBE0's 12 and 15% off (root mean squares). What follows is of the same method in oxides of In, Ga and Zn alone. We found no measured barrier or rate that is known to be this defect's, so these values are unchecked. Models of films' anneals and transistors' drift that were built on like calculations have missed their tests against measurements.", "cell": {"atoms": "In50 Ge10 O95", "side_Å": 12.81, "film's_density_g/cm³": 6.45}, "site": "cell 3, site 142 (In3), an O that was chosen at random, apart from its cell's others", "charges": [{"charge": "+2", "start": {"vacant_O_site_in_the_perfect_film,_which_isn't_the_chosen_one": {"its_metals_(and_how_many_O_each_has)": "In at 2.13 Å (5 O), In at 2.14 Å (5 O), In at 2.22 Å (6 O), In at 2.40 Å (6 O)", "Bader_charge_e": -1.29, "electron's_potential_energy_over_the_mean_at_O_eV": 0.81}}, "search": "22 relaxations at neighbouring places, 51 NEBs and 55 saddles", "hops": [{"hop": "the vacancy moves", "saddles_on_the_way": 1, "film's_change": {"furthest_move": "O by 1.81 Å", "move_over_0.5_Å": "1 O and 1 In", "bonds_broken": "3 In–O", "bonds_made": "2 In–O"}, "saddle": {"its_unstable_mode_moves_most": "O", "moving_O's_metals": "In at 2.07 Å (5 O), In at 2.08 Å (5 O), In at 2.12 Å (6 O)", "atoms_within_3.5_Å_of_the_moving_O_xyz": "O 0.00 0.00 0.00; In -0.18 1.91 -0.80; In -1.09 -1.47 1.00; In 2.04 -0.59 0.10; O 0.86 -2.14 1.31; O 2.21 1.58 -0.24; O -2.24 1.58 -0.91; O -2.13 -2.11 -0.76; O 0.52 1.81 -2.71; In 0.73 -0.14 -3.24; O -2.13 -0.61 2.59; In -0.95 1.08 3.18; O 2.62 -0.23 -2.30", "imaginary_wavenumber_cm⁻¹": 80}, "end": {"metals_about_the_emptied_site": "In3"}, "end_over_the_start_eV": {"r²SCAN": 0.22, "HSE06": 0.26, "DD-PBE0": 0.26, "HISS": 0.31, "HSE06, relaxed": 0.3}, "barrier_eV": {"r²SCAN": 0.41, "HSE06": 0.38, "DD-PBE0": 0.39, "HISS": 0.4, "HSE06, relaxed": 0.41}, "barrier's_range_across_methods": {"eV": 0.03, "percent_of_their_mean": 8}, "zero-point_change_eV": 0.0, "rates": {"100 °C": {"prefactor_THz": 1.1, "log10_of_the_rate_per_second": {"r²SCAN": 6.5, "HSE06": 6.9, "DD-PBE0": 6.8, "HISS": 6.7, "HSE06, relaxed": 6.5}, "range_in_decades": 0.4}, "250 °C": {"prefactor_THz": 1.2, "log10_of_the_rate_per_second": {"r²SCAN": 8.1, "HSE06": 8.4, "DD-PBE0": 8.3, "HISS": 8.2, "HSE06, relaxed": 8.1}, "range_in_decades": 0.3}, "400 °C": {"prefactor_THz": 1.2, "log10_of_the_rate_per_second": {"r²SCAN": 9.0, "HSE06": 9.2, "DD-PBE0": 9.2, "HISS": 9.1, "HSE06, relaxed": 9.0}, "range_in_decades": 0.2}}}, {"hop": "the vacancy moves", "saddles_on_the_way": 1, "film's_change": {"furthest_move": "O by 2.31 Å", "move_over_0.5_Å": "1 O", "bonds_broken": "2 In–O", "bonds_made": "1 In–O"}, "saddle": {"its_unstable_mode_moves_most": "O", "moving_O's_metals": "In at 2.00 Å (4 O), In at 2.03 Å (5 O), In at 2.47 Å (6 O)", "atoms_within_3.5_Å_of_the_moving_O_xyz": "O 0.00 0.00 0.00; In -1.25 0.90 1.27; In 0.32 -1.13 -1.66; In 2.29 0.90 -0.07; O 1.61 0.60 1.95; O 2.24 -0.99 -0.99; In 1.01 -1.36 2.25; O -1.05 -0.41 2.95; O 1.39 1.66 -2.32; O -0.80 -0.29 -3.22; O -0.83 -2.88 -1.60; O -0.64 2.63 2.14; O -3.24 0.75 0.94; O -3.07 -0.85 -1.37", "imaginary_wavenumber_cm⁻¹": 129}, "end": {"metals_about_the_emptied_site": "In4"}, "end_over_the_start_eV": {"r²SCAN": -0.25, "HSE06": -0.39, "DD-PBE0": -0.4, "HISS": -0.52, "HSE06, relaxed": -0.36}, "barrier_eV": {"r²SCAN": 0.56, "HSE06": 0.44, "DD-PBE0": 0.44, "HISS": 0.35, "HSE06, relaxed": 0.47}, "barrier's_range_across_methods": {"eV": 0.21, "percent_of_their_mean": 47}, "zero-point_change_eV": 0.02, "rates": {"100 °C": {"prefactor_THz": 0.75, "log10_of_the_rate_per_second": {"r²SCAN": 4.3, "HSE06": 5.9, "DD-PBE0": 6.0, "HISS": 7.1, "HSE06, relaxed": 5.5}, "range_in_decades": 2.8}, "250 °C": {"prefactor_THz": 0.85, "log10_of_the_rate_per_second": {"r²SCAN": 6.5, "HSE06": 7.7, "DD-PBE0": 7.7, "HISS": 8.5, "HSE06, relaxed": 7.4}, "range_in_decades": 2.0}, "400 °C": {"prefactor_THz": 0.9, "log10_of_the_rate_per_second": {"r²SCAN": 7.7, "HSE06": 8.7, "DD-PBE0": 8.7, "HISS": 9.3, "HSE06, relaxed": 8.4}, "range_in_decades": 1.6}}}, {"hop": "the vacancy moves", "saddles_on_the_way": 1, "film's_change": {"furthest_move": "O by 2.87 Å", "move_over_0.5_Å": "2 O and 1 In", "bonds_broken": "3 In–O", "bonds_made": "2 In–O"}, "saddle": {"its_unstable_mode_moves_most": "O", "moving_O's_metals": "In at 1.97 Å (4 O), In at 2.09 Å (5 O), In at 2.16 Å (5 O)", "atoms_within_3.5_Å_of_the_moving_O_xyz": "O 0.00 0.00 0.00; In 0.74 -1.28 1.30; In -1.50 1.43 0.32; In -0.36 -0.29 -2.11; O -1.03 1.64 -1.72; O 1.76 -0.40 -1.99; O -1.53 0.30 2.23; In 2.24 1.56 -1.57; O 1.87 -2.76 0.42; O -1.09 -2.23 -2.40; O -0.54 -2.40 2.45", "imaginary_wavenumber_cm⁻¹": 90}, "end": {"metals_about_the_emptied_site": "In4"}, "end_over_the_start_eV": {"r²SCAN": 0.52, "HSE06": 0.45, "DD-PBE0": 0.45, "HISS": 0.37, "HSE06, relaxed": 0.48}, "barrier_eV": {"r²SCAN": 1.19, "HSE06": 0.93, "DD-PBE0": 0.91, "HISS": 0.68, "HSE06, relaxed": 0.96}, "barrier's_range_across_methods": {"eV": 0.51, "percent_of_their_mean": 55}, "zero-point_change_eV": 0.09, "rates": {"100 °C": {"prefactor_THz": 0.033, "log10_of_the_rate_per_second": {"r²SCAN": -5.5, "HSE06": -2.0, "DD-PBE0": -1.8, "HISS": 1.4, "HSE06, relaxed": -2.5}, "range_in_decades": 6.9}, "250 °C": {"prefactor_THz": 0.05, "log10_of_the_rate_per_second": {"r²SCAN": -0.7, "HSE06": 1.8, "DD-PBE0": 1.9, "HISS": 4.2, "HSE06, relaxed": 1.4}, "range_in_decades": 4.9}, "400 °C": {"prefactor_THz": 0.061, "log10_of_the_rate_per_second": {"r²SCAN": 1.9, "HSE06": 3.9, "DD-PBE0": 4.0, "HISS": 5.7, "HSE06, relaxed": 3.6}, "range_in_decades": 3.8}}}]}, {"charge": "0", "start": {"vacant_O_site_in_the_perfect_film": {"its_metals_(and_how_many_O_each_has)": "In at 2.05 Å (5 O), In at 2.10 Å (6 O), In at 2.14 Å (5 O)", "Bader_charge_e": -1.27, "electron's_potential_energy_over_the_mean_at_O_eV": 0.53}, "trapped_electrons": {"of_the_highest_filled_level": "In with 4 O has 26% (and gains 0.70 e), In with 5 O has 12% (and gains 0.36 e)", "closest_of_those_metals": "In–In at 3.26 Å, against 3.86 in the perfect film"}}, "search": "11 relaxations at neighbouring places, 10 NEBs and 10 saddles", "ionising": "It can give electrons to the conduction band. In r²SCAN the lowest such way found has its top 0.40 eV over the start. That is only an upper bound, and has no rate, since the band lies well over its true edge at this k-point. That way is lower than any hop that was found at this charge, so in r²SCAN it would probably ionise first.", "hops": [{"hop": "the vacancy moves", "saddles_on_the_way": 1, "film's_change": {"furthest_move": "O by 2.58 Å", "move_over_0.5_Å": "1 O", "bonds_broken": "1 In–O and 1 Ge–O", "bonds_made": "2 In–O"}, "saddle": {"its_unstable_mode_moves_most": "O", "moving_O's_metals": "In at 2.08 Å (4 O), Ge at 2.25 Å (4 O), In at 2.26 Å (5 O)", "atoms_within_3.5_Å_of_the_moving_O_xyz": "O 0.00 0.00 0.00; In 1.71 1.09 0.50; Ge -1.10 1.93 -0.38; In -1.93 -1.07 -0.50; In 0.96 -2.66 -0.02; O -2.56 0.98 -0.78; O -1.09 -2.91 -0.17; O -1.32 2.53 1.29; O -2.80 0.05 1.81; O 2.87 1.59 -1.16", "imaginary_wavenumber_cm⁻¹": 306}, "end": {"trapped_electrons": {"of_the_highest_filled_level": "Ge with 3 O has 26% (and gains 0.98 e), In with 4 O has 8% (and gains 0.22 e)", "closest_of_those_metals": "Ge–In at 2.77 Å, against 3.40 in the perfect film"}, "metals_about_the_emptied_site": "In2Ge"}, "end_over_the_start_eV": {"r²SCAN": 0.29, "HSE06": 0.3, "DD-PBE0": 0.3, "HISS": 0.28, "HSE06, relaxed": 0.3}, "barrier_eV": {"r²SCAN": 1.4, "HSE06": 1.69, "DD-PBE0": 1.78, "HISS": 2.17, "HSE06, relaxed": 1.68}, "barrier's_range_across_methods": {"eV": 0.78, "percent_of_their_mean": 44}, "zero-point_change_eV": -0.09, "rates": {"100 °C": {"prefactor_THz": 600.0, "log10_of_the_rate_per_second": {"DD-PBE0": -9.3}}, "250 °C": {"prefactor_THz": 420.0, "log10_of_the_rate_per_second": {"DD-PBE0": -2.5}}, "400 °C": {"prefactor_THz": 360.0, "log10_of_the_rate_per_second": {"DD-PBE0": 1.2}}}, "notes": ["At the saddle, in r²SCAN, HSE06, HISS and relaxed HSE06, the highest filled level lies over the conduction edge or within 0.3 eV of it, so in a larger cell the band may take its electrons.", "At the saddle, in HISS, two electrons are unpaired, though the structure was found without spin.", "At the saddle, the program warns of gap_may_close in HISS."]}], "notes": ["The search went on past any minimum in which its electrons stayed on the same two metals, or in the same lone pair of a Sn, Sb or Ge, and counted that as its own site."]}], "note_on_the_runs": "A run of rough relaxations has up to four, with the time of all and the steps of the longest.", "run_times": ["rough r²SCAN relaxations of a search, in our DFT code, 12 runs (154 atoms): 210 to 2,343 s each on 4 vCPUs (AMD EPYC, Intel Xeon).", "rough r²SCAN bands, with their saddles and descents, in our DFT code, 61 runs (154 atoms): 158 to 3,866 s each on 4 vCPUs (AMD EPYC, Intel Xeon).", "r²SCAN saddle search and single point, in our DFT code, 5 runs (154 atoms): 244 to 587 s each on 8 vCPUs (AMD EPYC, Intel Xeon).", "single points in HSE06, DD-PBE0, HISS, with the search for lower states, in our DFT code, 8 runs (154 atoms): 36 to 199 s each on one H100.", "HSE06 saddle search and single point, in our DFT code, 4 runs (154 atoms): 30 to 37 s each on one H100.", "r²SCAN relaxation and single point, in our DFT code, 4 runs (154 atoms): 227 to 525 s each on 8 vCPUs (AMD EPYC, Intel Xeon).", "HSE06 relaxation and single point, in our DFT code, 4 runs (154 atoms): 23 to 29 s each on one H100.", "the whole cell's rough r²SCAN force constants, by finite differences, in our DFT code, 6 runs (154 atoms): 171 to 255 s each on one H100."]}